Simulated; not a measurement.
{"formula": "Ba2YBiO6", "space_group": "C2/m", "property": "infrared spectrum", "method": {"name": "r²SCAN, from the harmonic vibrations at Γ and the Born charges", "program": "dft", "known_error": "In our tests of r²SCAN on 200 measured infrared and Raman lines of 41 crystals, half of the frequencies were within 1.6% and nine in ten within 7%, soft ones worst, but no intensity was compared with a measurement."}, "notes": ["By symmetry, the optical modes are 7Ag + 5Bg, seen in Raman spectra alone; and 6Au + 9Bu, seen in infrared spectra alone.", "Only a few kinds of bond are examined in naming a mode's motion, so it may also stretch others.", "The lines are at their harmonic, transverse frequencies. Stability away from Γ wasn't calculated. Intensities are areas, averaged over directions and for a mole of the formula as it's written. A relative one has the largest as 100, and is null where symmetry forbids the line. Brackets give the direction of the field that is absorbed. Only the main shares of the kinetic energy are given.", "The values leave out spin–orbit coupling.", "The remaining notes are on the crystal's structure and ground state.", "The gap in r²SCAN is typically 20 to 30% too narrow, by our tests."], "caution": "Some of these results are doubtful; see the notes after them.", "structure": {"cell": {"a": 10.509, "b": 6.069, "c": 6.102, "beta": 125.39}, "sites": [["Ba", "4i", 0.2494, 0, 0.7468], ["Y", "2a", 0, 0, 0], ["Bi", "2d", 0, 0.5, 0.5], ["O", "4i", 0.2578, 0, 0.2054], ["O", "8j", 0.0277, 0.2566, 0.286]], "relaxed_in": "r²SCAN", "starting_structure": "a guess, made by putting other elements into another crystal's structure, and relaxing or resizing it with learned potentials"}, "values": {"infrared_active_lines": 15, "strongest_line_cm-1": 546, "its_intensity_km_per_mol": 1152, "total_intensity_km_per_mol": 8432, "highest_polar_longitudinal_frequency_cm-1": 654, "lines": [{"frequency_cm-1": 38, "symmetry": "Bg", "relative_intensity": null, "raman_active": true, "kinetic_energy": "O 100%"}, {"frequency_cm-1": 46, "symmetry": "Bg", "relative_intensity": null, "raman_active": true, "kinetic_energy": "O 94%"}, {"frequency_cm-1": 96, "symmetry": "Bg", "relative_intensity": null, "raman_active": true, "kinetic_energy": "Ba 93%"}, {"frequency_cm-1": 97, "symmetry": "Au (∥ b)", "relative_intensity": 30, "raman_active": false, "kinetic_energy": "Ba 56%, Bi 21%, O 20%"}, {"frequency_cm-1": 98, "symmetry": "Ag", "relative_intensity": null, "raman_active": true, "kinetic_energy": "Ba 99%"}, {"frequency_cm-1": 102, "symmetry": "Ag", "relative_intensity": null, "raman_active": true, "kinetic_energy": "Ba 92%"}, {"frequency_cm-1": 103, "symmetry": "Bu (⊥ b)", "relative_intensity": 25, "raman_active": false, "kinetic_energy": "Ba 58%, Bi 22%, O 16%"}, {"frequency_cm-1": 115, "symmetry": "Bu (⊥ b)", "relative_intensity": 22, "raman_active": false, "kinetic_energy": "Ba 58%, Bi 25%"}, {"frequency_cm-1": 149, "symmetry": "Ag", "relative_intensity": null, "raman_active": true, "kinetic_energy": "O 92%"}, {"frequency_cm-1": 191, "symmetry": "Au (∥ b)", "relative_intensity": 2, "raman_active": false, "kinetic_energy": "O 97%"}, {"frequency_cm-1": 206, "symmetry": "Au (∥ b)", "relative_intensity": 2, "raman_active": false, "kinetic_energy": "O 91%"}, {"frequency_cm-1": 212, "symmetry": "Bu (⊥ b)", "relative_intensity": 67, "raman_active": false, "kinetic_energy": "Y 62%, O 33%"}, {"frequency_cm-1": 217, "symmetry": "Au (∥ b)", "relative_intensity": 77, "raman_active": false, "kinetic_energy": "Y 51%, O 47%"}, {"frequency_cm-1": 217, "symmetry": "Bu (⊥ b)", "relative_intensity": 69, "raman_active": false, "kinetic_energy": "Y 62%, O 31%"}, {"frequency_cm-1": 237, "symmetry": "Bu (⊥ b)", "relative_intensity": 6, "raman_active": false, "kinetic_energy": "O 85%"}, {"frequency_cm-1": 249, "symmetry": "Au (∥ b)", "relative_intensity": 31, "raman_active": false, "kinetic_energy": "Bi 44%, O 35%, Y 22%"}, {"frequency_cm-1": 256, "symmetry": "Bu (⊥ b)", "relative_intensity": 47, "raman_active": false, "kinetic_energy": "O 41%, Bi 38%, Y 21%"}, {"frequency_cm-1": 266, "symmetry": "Bu (⊥ b)", "relative_intensity": 64, "raman_active": false, "kinetic_energy": "O 60%, Bi 27%"}, {"frequency_cm-1": 322, "symmetry": "Bg", "relative_intensity": null, "raman_active": true, "kinetic_energy": "O 99%"}, {"frequency_cm-1": 328, "symmetry": "Ag", "relative_intensity": null, "raman_active": true, "kinetic_energy": "O 99%"}, {"frequency_cm-1": 338, "symmetry": "Ag", "relative_intensity": null, "raman_active": true, "kinetic_energy": "O 99%"}, {"frequency_cm-1": 522, "symmetry": "Ag", "relative_intensity": null, "raman_active": true, "kinetic_energy": "O 100%", "motion": "stretches Bi–O and Y–O"}, {"frequency_cm-1": 523, "symmetry": "Bg", "relative_intensity": null, "raman_active": true, "kinetic_energy": "O 100%", "motion": "stretches Bi–O and Y–O"}, {"frequency_cm-1": 546, "symmetry": "Au (∥ b)", "relative_intensity": 100, "raman_active": false, "kinetic_energy": "O 96%", "motion": "stretches Bi–O and Y–O"}, {"frequency_cm-1": 547, "symmetry": "Bu (⊥ b)", "relative_intensity": 96, "raman_active": false, "kinetic_energy": "O 96%", "motion": "stretches Bi–O and Y–O"}, {"frequency_cm-1": 554, "symmetry": "Bu (⊥ b)", "relative_intensity": 94, "raman_active": false, "kinetic_energy": "O 96%", "motion": "stretches Bi–O and Y–O"}, {"frequency_cm-1": 691, "symmetry": "Ag", "relative_intensity": null, "raman_active": true, "kinetic_energy": "O 100%", "motion": "stretches Bi–O and Y–O"}]}, "ground_state": {"method": "r²SCAN", "program": "dft", "energy_above_hull_meV_per_atom": 0, "magnetic_order": "none"}, "notes_on_the_results": {"notes": ["The second strongest line, at 547 cm⁻¹, is 96% as strong as the strongest, so a small error could make them change places.", "The Born charges, as means over directions and each element's atoms, are 2.69 for Ba, 4.48 for Y, 4.85 for Bi and −2.45 for O. A line's dipole needn't follow from the mean Born charges, since their principal values run from −3.47 to −1.88 for O."]}, "run_times": {"this_property": ["r²SCAN DFPT Γ-point phonons, permittivity and Born charges with their ground state (10 atoms, 105 k-points, further k-points of its own for the field's response): 35 s on 16 vCPUs (Intel Xeon)."]}}